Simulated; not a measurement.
{"series": "Pairs of Ga on a site of As with a defect between the sites in zinc-blende GaAs, at the charge -1", "what_changes": "the partner", "about": "These values are gathered from the members' own records, and the series may have further members that aren't given here. A pair of members is compared in the methods that have both. The methods disagree on it if two put it in opposite orders, each by more than any stated margin, and it's otherwise too close to tell if one is within that margin. Signs are counted likewise. A percentage is null where the mean size is within the margin. Agreement between methods doesn't show that they're right.", "quantities": [{"quantity": "the relaxation volume with the Fermi level tied to the valence band's edge, in Å³", "methods_and_checks": ["Plane-wave PAW DFT, from supercells' stresses, with each method on its own lattice. Against measurements, and as a share of their mean size, HSE06 missed the volumes of 12 dopants in Si, Ge, GaAs and diamond by 20% on average, the pressure shifts of 16 levels in Si, Ge, GaAs and InP by 19%, and the traceless dipoles of 6 defects in Si and diamond by 26%, with every clear sign right. Most of those levels' shifts are largely the band's own. No other host was checked, and so no oxide or nitride."], "members": [{"member": "an interstitial H", "HSE06": 11.8, "DD-r²SCAN": 10.9, "r²SCAN": 11.0}, {"member": "an interstitial Li", "HSE06": 11.5, "DD-r²SCAN": 11.0, "r²SCAN": 10.9}], "agreement": {"margin": 0.7, "all methods": {"on_each_member's_sign": {"agree": 2, "disagree": 0}, "on_each_pair's_order": {"agree": 0, "disagree": 0, "too_close_to_tell": 1}}, "DD-r²SCAN against HSE06": {"on_each_member's_sign": {"agree": 2, "disagree": 0}, "on_each_pair's_order": {"agree": 0, "disagree": 0, "too_close_to_tell": 1}, "mean_difference": -0.7, "mean_absolute_difference_as_percent_of_the_mean_size": 6.0, "mean_absolute_difference_in_changes_between_members_as_percent_of_their_mean_size": null}, "r²SCAN against HSE06": {"on_each_member's_sign": {"agree": 2, "disagree": 0}, "on_each_pair's_order": {"agree": 0, "disagree": 0, "too_close_to_tell": 1}, "mean_difference": -0.7, "mean_absolute_difference_as_percent_of_the_mean_size": 6.0, "mean_absolute_difference_in_changes_between_members_as_percent_of_their_mean_size": null}}}]}